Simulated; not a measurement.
{"film": "amorphous In–Ga oxide (In:Ga = 2:1)", "defect": "one H in an oxygen vacancy", "series": "Single H atoms in oxygen vacancies in amorphous In–Ga oxide (In:Ga = 2:1), from site to site", "method": "Plane-wave PAW DFT in our DFT code, at the one k-point (¼, ¼, ¼) and at the film's own fixed lattice. r²SCAN found the structures, with the middle of a smooth cutoff at 330 eV in the searches and then at 540 eV. HSE06, DD-PBE0 and HISS are single points at those structures, at 510 eV. DD-PBE0 has 1/ε∞ = 0.259 of exact exchange, by the film's calculated ε∞, and HISS is a double range-separated hybrid. An even number of electrons was relaxed without spin, and then tested for a lower magnetic state in r²SCAN, but in the hybrids only at saddles with a narrow gap. \"HSE06, relaxed\" is no single point, but has each structure converged again in HSE06. At each charge DFT relaxed starting structures about the site, and for a full shell that stayed there a learned potential proposed more. The lowest form at the site was taken, which needn't be the lowest in the cell. Where hops were searched, it then settled, step by step, into any lower minimum that it reaches with its electrons kept, either over less than 0.2 eV or, if that minimum is no hop away, by a way no higher than its lowest hop. Values are for the settled form unless they say otherwise. Only forms with the H on metal were searched, and a hydroxyl beside trapped electrons may lie lower. Further electrons count as the defect's if a metal within 4.2 Å of the H has a good share of them, so their trap may be a new bond beside it. Some starts at −1 moved metals or an O by 1 to 3 Å to make room for one, and how fast such a form arises is unknown. The learned potential followed up only the first round of those starts, and only where that gave a new or lower form. A hop moves an O or H by over 1.5 Å to another site, or changes what an H is bonded to. It keeps any trapped electrons at every minimum and saddle on its way, and in r²SCAN has a barrier back of at least 0.15 eV. Its barrier is r²SCAN's highest saddle over the start, with no zero-point energy or correction for images. Where it has several, those within 0.1 eV of that one were tested too, and some lower ones, as where its prefactor is large. Its rate adds the waiting time over any of them that lengthens the wait by a quarter or more in some method. An untested one may still be the slowest. A rate is along that one way, and counts no time in any minimum but the start. A hop's end may fall further. A single hop may be undone, so these aren't the activation energies of diffusion. Climbing-image nudged elastic bands (NEBs) ran towards the likeliest neighbouring minima. A saddle was sought at each hump, and any that converged was relaxed down both sides, until saddles, or NEBs with no hump, joined the two ends, or a few rounds had run. The lowest hops found are given, with each sort of end in turn. Rates are from harmonic transition-state theory with quantum modes and no thermal expansion, times Skodje and Truhlar's tunnelling factor for a parabolic barrier. A prefactor is one saddle's rate divided by exp(−barrier/kT), so it includes the zero-point energy, which the barrier leaves out. Every method's rate has r²SCAN's prefactor, in which any other mode within 15 cm⁻¹ of zero counts as 15. The modes are the whole cell's, at the lower cutoff. Structures and charges are r²SCAN's. In, Ga and Zn count as bonded to O within 2.65, 2.35 and 2.5 Å, and to H within 2.45, 2.2 and 2.25. A bond to O is broken or made if it passes that by 0.15 Å on both sides. Coordinates are in Å from the O, the vacant site, the H or the middle of two H.", "film's_making": "The film is modelled by 8 cubic, periodic and stoichiometric cells of 180 atoms, with no surface and no hydrogen of their own. A learned potential cooled each from a melt, at 10 K/ps from 1,900 to 700 K, at no pressure. r²SCAN relaxed the cells to zero pressure, though a cube keeps a shear stress of about 1 GPa, and aged them: it put a vacancy (neutral, and +2) or a proton at each O, or a hydride beside each metal atom, relaxed, undid that and relaxed again, and kept any form that was over 0.04 eV lower with no O–O or metal–metal bond. A wider search can still find lower ones. A sputtered or ALD film isn't made so, and its structure may differ.", "known_errors": "At 34 sites r²SCAN's search was repeated with twice the effort and another seed. Of their 50 lowest barriers, 37 stayed within 0.05 eV. The rest moved by a median of 24%, and three several-fold, mostly as the defect began in another form. At the full cutoff and with opposite finite differences, 12 hops' r²SCAN prefactors moved by 0.08 of a decade (root mean square; 20%), but the harmonic approximation itself wasn't tested. Converged again in cells eight times as large, in r²SCAN at the lower cutoff, 61 barriers moved by 0.10 eV (root mean square; 12% of their mean), and most where the defect rearranges the film widely. Nine more had saddles whose filled level lay over r²SCAN's conduction edge or within 0.3 eV of it, and at least four of those ionised. Even with their electrons kept at the defect, the nine fell by 25% on average (17% in HSE06 at those structures), and two by over 75%. At the same structures, 31 r²SCAN barriers differed in VASP by 0.05 eV (root mean square; 6%). Against the RPA at the same structures, 36 barriers of defects with H were on average 12% lower in r²SCAN, and 7 to 8% in HSE06 and DD-PBE0, while HISS's scattered by 12%. For 24 of bare vacancies, the root mean square difference was 5% in HSE06 and DD-PBE0, 10% in r²SCAN and 14% in HISS.", "lab_check": "We found no measured barrier or rate that is known to be this defect's, so these values are unchecked. Models of films' anneals and transistors' drift that were built on like calculations have missed their tests against measurements.", "cell": {"atoms": "In48 Ga24 O108", "side_Å": 13.19, "film's_density_g/cm³": 6.44}, "site": "cell 3, site 124 (In2Ga), an O that was chosen at random, apart from its cell's others", "charges": [{"charge": "+1", "start": {"vacant_O_site_in_the_perfect_film": {"its_metals_(and_how_many_O_each_has)": "Ga at 1.90 Å (6 O), In at 2.03 Å (5 O), In at 2.18 Å (6 O)", "Bader_charge_e": -1.28, "electron's_potential_energy_over_the_mean_at_O_eV": 0.45}, "hydrogen_is": "H on metal", "hydrogen": [{"nearest_O_Å": 2.663, "its_metals": "Ga at 1.83 Å (5 O), In at 1.84 Å (4 O)", "Bader_charge_e": -0.45}]}, "search": "36 relaxations at neighbouring places, 26 NEBs and 35 saddles", "hops": [{"hop": "from H on metal to a hydroxyl", "saddles_on_the_way": 1, "H_moves_Å": [1.79], "film's_change": {"furthest_move": "O by 0.29 Å"}, "saddle": {"its_unstable_mode_moves_most": "H", "hydrogen": [{"nearest_O_Å": 1.525, "its_metals": "In at 2.03 Å (4 O)", "Bader_charge_e": -0.06}], "atoms_within_3.5_Å_of_the_moving_H_xyz": "H 0.00 0.00 0.00; O -0.18 -1.26 -0.84; In -0.54 1.91 0.42; Ga 0.86 -0.25 2.39; In -1.04 -0.09 -2.43; O 1.23 -1.91 1.45; O -1.82 1.64 -1.44; In -0.81 -2.55 1.00; O -0.97 -1.01 2.59; O 1.47 2.77 -0.07; In 2.92 1.24 0.34; O 0.73 0.89 -3.14; O 3.33 -0.63 -0.61; In 1.07 -2.44 -2.19; O -2.82 -1.84 0.75; O 2.73 0.34 2.15; O -2.34 1.77 1.91", "imaginary_wavenumber_cm⁻¹": 1187}, "end": {"hydrogen_is": "a hydroxyl", "hydrogen": [{"nearest_O_Å": 0.972, "next_O_Å": 2.12, "between_those_O_Å": 2.72, "nearest_O's_metals": "In at 2.19 Å (6 O), In at 2.20 Å (6 O), In at 2.51 Å (6 O)", "Bader_charge_e": 0.57}], "trapped_electrons": {"of_the_highest_filled_level": "In with 4 O has 23% (and gains 0.73 e), Ga with 5 O has 8% (and gains 0.27 e)", "closest_of_those_metals": "In–Ga at 2.97 Å, against 3.36 in the perfect film"}}, "end_over_the_start_eV": {"r²SCAN": -0.4, "HSE06": -0.5, "DD-PBE0": -0.48, "HISS": -0.34, "HSE06, relaxed": -0.51}, "barrier_eV": {"r²SCAN": 0.79, "HSE06": 0.87, "DD-PBE0": 0.89, "HISS": 1.12, "HSE06, relaxed": 0.86}, "barrier's_range_across_methods": {"eV": 0.34, "percent_of_their_mean": 37}, "zero-point_change_eV": -0.11, "rates": {"100 °C": {"prefactor_THz": 1200.0, "log10_of_the_rate_per_second": {"r²SCAN": 4.4, "HSE06": 3.4, "DD-PBE0": 3.1, "HISS": -0.1, "HSE06, relaxed": 3.5}, "range_in_decades": 4.5, "H's_rate_over_D's": 3.7}, "250 °C": {"prefactor_THz": 390.0, "log10_of_the_rate_per_second": {"r²SCAN": 7.0, "HSE06": 6.3, "DD-PBE0": 6.0, "HISS": 3.8, "HSE06, relaxed": 6.3}, "range_in_decades": 3.2, "H's_rate_over_D's": 2.2}, "400 °C": {"prefactor_THz": 250.0, "log10_of_the_rate_per_second": {"r²SCAN": 8.5, "HSE06": 7.9, "DD-PBE0": 7.8, "HISS": 6.0, "HSE06, relaxed": 8.0}, "range_in_decades": 2.5, "H's_rate_over_D's": 1.8}}}, {"hop": "from H on metal to a hydroxyl", "saddles_on_the_way": 1, "H_moves_Å": [3.06], "film's_change": {"furthest_move": "O by 0.50 Å"}, "saddle": {"its_unstable_mode_moves_most": "H", "hydrogen": [{"nearest_O_Å": 1.453, "its_metals": "In at 1.88 Å (4 O), Ga at 1.91 Å (5 O)", "Bader_charge_e": -0.08}], "atoms_within_3.5_Å_of_the_moving_H_xyz": "H 0.00 0.00 0.00; O 0.09 -0.12 1.45; In -0.87 0.56 -1.56; Ga 0.59 -1.78 0.36; O 2.40 -1.11 0.12; In -1.84 0.58 1.94; O -2.74 0.36 -0.03; O 1.16 1.30 -2.19; O -1.24 -2.48 0.53; O 1.10 2.80 0.59; In 2.57 -0.24 -1.71; O -1.46 2.53 -1.22; In 1.68 -0.71 2.80; Ga -0.61 3.33 0.20; O 1.03 -2.56 2.05", "imaginary_wavenumber_cm⁻¹": 1061}, "end": {"hydrogen_is": "a hydroxyl", "hydrogen": [{"nearest_O_Å": 0.978, "next_O_Å": 1.93, "between_those_O_Å": 2.88, "nearest_O's_metals": "In at 2.24 Å (5 O), In at 2.26 Å (5 O), Ga at 2.28 Å (5 O)", "Bader_charge_e": 0.59}], "trapped_electrons": {"of_the_highest_filled_level": "In with 4 O has 23% (and gains 0.68 e), Ga with 5 O has 14% (and gains 0.40 e)", "closest_of_those_metals": "In–Ga at 2.87 Å, against 3.36 in the perfect film"}}, "end_over_the_start_eV": {"r²SCAN": -0.37, "HSE06": -0.36, "DD-PBE0": -0.34, "HISS": -0.14, "HSE06, relaxed": -0.4}, "barrier_eV": {"r²SCAN": 1.21, "HSE06": 1.24, "DD-PBE0": 1.26, "HISS": 1.44, "HSE06, relaxed": 1.25}, "barrier's_range_across_methods": {"eV": 0.23, "percent_of_their_mean": 18}, "zero-point_change_eV": -0.07, "rates": {"100 °C": {"prefactor_THz": 180.0, "log10_of_the_rate_per_second": {"r²SCAN": -2.1, "HSE06": -2.5, "DD-PBE0": -2.8, "HISS": -5.2, "HSE06, relaxed": -2.6}, "range_in_decades": 3.2, "H's_rate_over_D's": 2.8}, "250 °C": {"prefactor_THz": 80.0, "log10_of_the_rate_per_second": {"r²SCAN": 2.2, "HSE06": 1.9, "DD-PBE0": 1.7, "HISS": 0.0, "HSE06, relaxed": 1.9}, "range_in_decades": 2.2, "H's_rate_over_D's": 1.9}, "400 °C": {"prefactor_THz": 58.0, "log10_of_the_rate_per_second": {"r²SCAN": 4.7, "HSE06": 4.5, "DD-PBE0": 4.3, "HISS": 3.0, "HSE06, relaxed": 4.4}, "range_in_decades": 1.7, "H's_rate_over_D's": 1.7}}}, {"hop": "from H on metal to a hydroxyl", "saddles_on_the_way": 1, "H_moves_Å": [3.75], "film's_change": {"furthest_move": "In by 0.31 Å", "bonds_broken": "1 In–O"}, "saddle": {"its_unstable_mode_moves_most": "H", "hydrogen": [{"nearest_O_Å": 1.572, "its_metals": "In at 1.88 Å (4 O)", "Bader_charge_e": -0.06}], "atoms_within_3.5_Å_of_the_moving_H_xyz": "H 0.00 0.00 0.00; O 0.42 0.02 -1.52; In -1.00 1.30 0.93; In -1.51 -0.92 -1.81; O 1.11 2.21 0.56; O -2.31 0.92 -0.99; In 2.47 0.57 0.89; O -0.93 -2.53 -0.54; In 0.99 2.00 -1.65; Ga 0.44 -0.98 2.88; O 2.93 -1.32 -0.06; O 0.79 -2.60 1.90; O 3.00 1.31 -1.13", "imaginary_wavenumber_cm⁻¹": 1134}, "end": {"hydrogen_is": "a hydroxyl", "hydrogen": [{"nearest_O_Å": 0.975, "next_O_Å": 1.79, "between_those_O_Å": 2.71, "nearest_O's_metals": "In at 2.10 Å (5 O), In at 2.23 Å (6 O)", "Bader_charge_e": 0.58}], "trapped_electrons": {"of_the_highest_filled_level": "In with 4 O has 25% (and gains 0.69 e), Ga with 5 O has 9% (and gains 0.27 e)", "closest_of_those_metals": "In–Ga at 2.92 Å, against 3.36 in the perfect film"}}, "end_over_the_start_eV": {"r²SCAN": -0.09, "HSE06": -0.16, "DD-PBE0": -0.13, "HISS": 0.05, "HSE06, relaxed": -0.19}, "barrier_eV": {"r²SCAN": 1.37, "HSE06": 1.47, "DD-PBE0": 1.5, "HISS": 1.76, "HSE06, relaxed": 1.47}, "barrier's_range_across_methods": {"eV": 0.39, "percent_of_their_mean": 25}, "zero-point_change_eV": -0.08, "rates": {"100 °C": {"prefactor_THz": 350.0, "log10_of_the_rate_per_second": {"r²SCAN": -4.0, "HSE06": -5.3, "DD-PBE0": -5.7, "HISS": -9.2, "HSE06, relaxed": -5.3}, "range_in_decades": 5.2, "H's_rate_over_D's": 3.0}, "250 °C": {"prefactor_THz": 140.0, "log10_of_the_rate_per_second": {"r²SCAN": 0.9, "HSE06": 0.0, "DD-PBE0": -0.3, "HISS": -2.8, "HSE06, relaxed": 0.0}, "range_in_decades": 3.7, "H's_rate_over_D's": 2.0}, "400 °C": {"prefactor_THz": 100.0, "log10_of_the_rate_per_second": {"r²SCAN": 3.7, "HSE06": 3.0, "DD-PBE0": 2.8, "HISS": 0.8, "HSE06, relaxed": 3.0}, "range_in_decades": 2.9, "H's_rate_over_D's": 1.7}}}]}], "note_on_the_runs": "A run of rough relaxations has up to four, with the time of all and the steps of the longest.", "run_times": ["rough r²SCAN relaxations of a search, in our DFT code, 9 runs (180 atoms): 512 to 1,238 s each on 4 vCPUs (AMD EPYC, Intel Xeon).", "rough r²SCAN bands, with their saddles and descents, in our DFT code, 15 runs (180 atoms): 456 to 7,114 s each on 8 vCPUs (AMD EPYC, Intel Xeon).", "rough r²SCAN bands, with their saddles and descents, in our DFT code, 11 runs (180 atoms): 1,077 to 7,182 s each on 4 vCPUs (AMD EPYC, Intel Xeon).", "r²SCAN saddle search and single point, in our DFT code, 3 runs (180 atoms): 270 to 718 s each on 8 vCPUs (AMD EPYC, Intel Xeon).", "single points in HSE06, DD-PBE0, HISS, with the search for lower states, in our DFT code, 6 runs (180 atoms): 45 to 72 s each on one H100.", "HSE06 saddle search and single point, in our DFT code, 3 runs (180 atoms): 34 to 44 s each on one H100.", "r²SCAN relaxation and single point, in our DFT code, 3 runs (180 atoms): 195 to 325 s each on 8 vCPUs (AMD EPYC).", "HSE06 relaxation and single point, in our DFT code, 3 runs (180 atoms): 27 to 32 s each on one H100.", "the whole cell's rough r²SCAN force constants, by finite differences, in our DFT code, 4 runs (180 atoms): 226 to 265 s each on one H100."]}